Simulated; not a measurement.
{"formula": "K3AgPb2O6", "space_group": "C2/m", "property": "band gap", "method": {"name": "HSE06, without phonons or spin–orbit coupling, but for the values that name the coupling", "program": "dft", "known_error": "In our tests on 80 compounds of Cu or Ag, HSE06 missed the measured gap by 0.35 eV on average, and was usually too narrow."}, "notes": ["The change that spin–orbit coupling makes to the gap is from HSE06 made self-consistent with it.", "Coordinates of k are in the reciprocal axes of the conventional cell."], "structure": {"cell": {"a": 5.932, "b": 10.313, "c": 6.424, "beta": 107.54}, "sites": [["K", "2a", 0, 0, 0], ["K", "4g", 0, 0.3476, 0], ["Ag", "2d", 0, 0.5, 0.5], ["Pb", "4h", 0, 0.1676, 0.5], ["O", "4i", 0.1972, 0, 0.691], ["O", "8j", 0.2453, 0.1871, 0.3]], "relaxed_in": "r²SCAN", "starting_structure": "a guess, made by putting other elements into another crystal's structure, and relaxing or resizing it with learned potentials"}, "values": {"band_gap_eV": 1.28, "gap_type": "indirect", "valence_top_at": "zone-boundary point k = (0, 0, 0.5)", "conduction_bottom_at": "Γ", "least_direct_gap_eV": 1.42, "least_direct_gap_at": "Γ", "band_gap_with_spin_orbit_eV": 1.28, "least_direct_gap_with_spin_orbit_eV": 1.42}, "ground_state": {"method": "r²SCAN", "program": "dft", "energy_above_hull_meV_per_atom": 5, "band_gap_eV": 0.3, "band_gap_with_spin_orbit_eV": 0.29, "magnetic_order": "none"}, "notes_on_the_results": {"notes": ["The coupling changes the ground state's gap by at most a third, and on average narrows its direct gaps by under a third of the least one, so the bands are taken not to be inverted by it."]}, "run_times": {"this_property": ["HSE06 single point with band energies, 3 runs (12 atoms): from 25 s (45 k-points, bands at 6 k-points) to 33 s (100 k-points, bands at 5 k-points) on 16 vCPUs (Intel Xeon), summing to 87 s.", "HSE06+SOC single point (12 atoms, 4×4×4 k-mesh): 3.2 min on 16 vCPUs (Intel Xeon).", "Together these used 75 vCPU-minutes."]}}